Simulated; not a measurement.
{"material": "F-43m AlP(111)A on Fm-3m Mg₂Ge(111)", "family": "junctions of semiconductors and insulators", "design": {"substrate": "Mg2Ge", "film": "AlP", "fit": 1}, "method": "One abrupt interface between two stoichiometric slabs in vacuum, at 0 K, with the film strained to the substrate. Indices are on the axes of each space group's standard setting. Each crystal was relaxed beforehand in r²SCAN+rVV10 in VASP. The learned potential PET-MAD ranked its faces and endings, and with D3 chose the arrangement, and but for magnetic metals and some other magnets set the film's thinning and inner displacements and each slab's far face, which DFT holds as they are. r²SCAN+rVV10 in our DFT code (PAW, 480 eV, dipole correction) relaxed up to 6 Å on each side of the interface, and the same atoms of each slab alone, for up to three pairs of endings. The values are those of the pair with the highest work of separation less the cost of its two cuts, which is the potential's less what the bare slabs gain in DFT. Band edges are those of the unstrained bulk crystals in HSE06, plus any spin–orbit shift from r²SCAN in VASP, lined up by the atoms' potentials in each slab's middle, and followed to the interface along any field there.", "check_against_measurements": {"summary": "The valence offsets were compared with published measurements on 103 pairs, whatever face was measured, and the conduction offsets on 40, many of them derived from measured gaps. They were 0.91 and 0.93 eV off (root mean square). Half of the valence offsets were within 0.38 eV, but 19 missed by over 1 eV, and the worst by 3.9 eV. Sorted afterwards, those with a face that is said to be made neutral by a partly filled plane, or with a warning of a field, did no better than predicting no change, and those with a gap of over 6 eV were about 1.2 eV off. The work and the dipole are unchecked. About a fifth of the library was added after this comparison: most of its magnets, ordered alloys and semimetals, every crystal of over 24 atoms, and those with Pr, Nd or a noble gas.", "properties": {"valence offset": {"bar": "missed, with a mean error in a change of 0.92 eV, against a bar of 0.35 and 1.76 for predicting no change", "least_change_taken_as_resolved": "0.95 eV"}, "conduction offset": {"bar": "missed, with a mean error in a change of 0.70 eV, against a bar of 0.35 and 1.42 for predicting no change", "least_change_taken_as_resolved": "0.95 eV"}}}, "known_limit": "Our DFT code often warns that a k-mesh, which is shifted off Γ, lacks the crystal's symmetry. For 107 bulk crystals with that warning, the HSE06 gaps were within 0.1 eV of VASP's. Its effect on the slabs is untested.", "warnings": ["Nothing tests how far the two crystals would react in time, or whether this interface could be grown. Other faces, endings or oxygen contents can give very different values."], "caution": "Some of these results are doubtful; see the notes after them.", "substrate": {"formula": "Mg2Ge", "space_group": "Fm-3m", "lattice_lengths_A": [6.343, 6.343, 6.343], "face": "(111)", "cells_in_the_ending": 1, "outer_planes_before_relaxing": "Mg, Ge at 0.9 Å, Mg at 1.8 Å", "on_the_relaxed_bare_face": "each element's outermost atom lies at a depth of 0.0 Å for Mg and 0.7 Å for Ge", "hse06_gap_eV": 0.42, "r2scan_rvv10_gap_without_spin_orbit_coupling_eV": 0.39, "spin_orbit_coupling_included": true, "bare_ionisation_energy_eV": 3.28, "bare_electron_affinity_eV": 2.86}, "film": {"formula": "AlP", "space_group": "F-43m", "lattice_lengths_A": [5.464, 5.464, 5.464], "face": "(111)A", "cells_in_the_ending": 4, "outer_planes_before_relaxing": "Al₃, P₄ at 0.8 Å", "on_the_relaxed_bare_face": "each element's outermost atom lies at a depth of 0.0 Å for Al and 0.1 Å for P", "note": "The lattice lengths are the unstrained crystal's, and the bare levels the strained film's.", "hse06_gap_eV": 2.27, "r2scan_rvv10_gap_without_spin_orbit_coupling_eV": 1.86, "spin_orbit_coupling_included": false, "bare_ionisation_energy_eV": 5.43, "bare_electron_affinity_eV": 3.16}, "fit": "4 cells of AlP(111)A on 3 of Mg₂Ge(111), with [1-10] along [1-21], in 52.3 Å² and 119 atoms; the film is strained by +0.5% and +0.5% in the plane and −0.2% along its normal", "values": {"valence_offset_eV": -1.15, "conduction_offset_eV": 0.69, "work_of_separation_J_per_m2": 1.32, "shortest_distance_across_A": 2.59, "interface_dipole_eV": 1.0, "alignment": "straddling (type I), with the lower conduction edge in Mg₂Ge and the higher valence edge in Mg₂Ge"}, "standard_errors": {}, "definitions": {"valence_offset_eV": "The film's valence edge less the substrate's.", "conduction_offset_eV": "The film's conduction edge less the substrate's.", "work_of_separation_J_per_m2": "The energy to part the interface into two relaxed slabs, with the film still strained.", "shortest_distance_across_A": "The shortest distance between an atom of the substrate and one of the film.", "interface_dipole_eV": "How far joining raises the film's levels against the substrate's, from where a common vacuum level puts them."}, "search": ["the learned potential PET-MAD, with D3's dispersion, relaxed 32 placings of 2 pairs of endings, and has a work of separation of 1.34 J/m² for this one", "Mg₂Ge ends, before relaxing and in one cell of its face, in Mg, Ge at 0.9 Å, Mg at 1.8 Å", "AlP(111)A is made neutral by a partly filled outer plane, and ends, before relaxing and in 4 cells of its face, in Al₃, P₄ at 0.8 Å"], "other_endings": ["in the same DFT with AlP ending in P, Al₄ at 2.4 Å, which ranks 0.87 J/m² behind: valence offset −1.46 eV, conduction offset +0.38 eV, dipole +1.83 eV and work of separation 0.64 J/m², with a bare ionisation energy of 6.57 eV for AlP and P–Ge nearest across (its joined cell's furthest atom, of P, moved 0.85 Å; less sure, for a field in a slab, states deep in a bare slab's gap and a rearranged bare slab)"], "bonding": "shortest distance across 2.59 Å (P–Mg, the film's atom first); contacts within 1.17 times their covalent radii and 0.7 Å of both atoms' shortest: P–Mg 7.7 per nm² at 2.59–2.66 Å, Al–Ge 5.7 per nm² at 2.68 Å, Al–Mg 11.5 per nm² at 2.97–3.04 Å", "structure": {"cell_A": [[0.0, 7.768, 0.0], [-6.727, -3.884, 0.0], [0.0, 0.0, 60.48]], "symbols": "Mg Ge Mg Mg Ge Mg Mg Ge Mg Mg Ge Mg Mg Ge Mg Mg Ge Mg Mg Ge Mg Mg Ge Mg Mg Ge Mg Mg Ge Mg Mg Ge Mg Mg Ge Mg Mg Ge Mg Mg Ge Mg Mg Ge Mg Mg Ge Mg Mg Ge Mg Mg Ge Mg Mg Ge Mg Mg Ge Mg Mg Ge Mg Al P P P P Al Al Al Al P P P P Al Al Al Al P P P P Al Al Al Al P P P P Al Al Al Al P P P P Al Al Al Al P P P P Al Al Al Al P P P P Al Al Al", "substrate_atoms": 63, "positions_from_the_learned_potential_A": [[-4.49, 2.59, 7.42], [-4.49, -0.0, 8.12], [-2.24, 1.3, 9.12], [-4.48, -0.0, 10.92], [-2.24, 1.29, 11.86], [-4.48, 2.59, 12.76], [-2.24, 1.29, 14.59], [-4.48, 2.59, 15.5], [-4.48, 0.0, 16.42], [-4.48, 2.59, 18.25], [-4.48, 0.0, 19.16], [-2.24, 1.29, 20.08], [-4.48, 0.0, 21.91], [-2.24, 1.29, 22.83], [-4.48, 2.59, 23.74], [-2.24, 1.29, 25.57], [-4.52, 2.57, 26.49], [-4.41, -0.05, 27.39], [-4.62, 2.51, 29.23], [-4.42, -0.04, 30.13], [-2.25, 1.29, 30.7], [-0.0, 2.59, 7.42], [-0.0, -0.0, 8.12], [-4.48, -2.59, 9.12], [-6.73, 3.88, 10.92], [-4.48, -2.59, 11.86], [-0.0, 2.59, 12.76], [-4.48, -2.59, 14.59], [0.0, 2.59, 15.5], [0.0, 0.0, 16.42], [0.0, 2.59, 18.25], [0.0, 0.0, 19.16], [-4.48, -2.59, 20.08], [0.0, 0.0, 21.91], [-4.48, -2.59, 22.83], [0.0, 2.59, 23.74], [-4.48, -2.59, 25.57], [-0.0, 2.63, 26.49], [-6.72, -3.8, 27.39], [-0.0, 2.74, 29.24], [-6.72, -3.8, 30.13], [-4.49, -2.59, 30.69], [-2.24, -1.29, 7.42], [-2.24, 3.88, 8.12], [-6.73, 1.3, 9.12], [-2.24, 3.88, 10.92], [-6.73, 1.29, 11.86], [-2.24, 6.47, 12.76], [-0.0, 5.18, 14.59], [-2.24, -1.29, 15.5], [-2.24, 3.88, 16.42], [-2.24, -1.29, 18.25], [-2.24, 3.88, 19.16], [-0.0, 5.18, 20.08], [-2.24, 3.88, 21.91], [0.0, 5.18, 22.83], [-2.24, -1.29, 23.74], [0.0, 5.18, 25.57], [-2.21, 6.46, 26.49], [-2.32, 3.85, 27.39], [-2.11, 6.4, 29.23], [-2.31, 3.85, 30.13], [-0.01, 5.18, 31.95], [-5.62, 3.26, 53.06], [-4.54, 5.11, 52.18], [-4.54, 1.38, 52.19], [-0.99, 7.1, 52.13], [-1.14, 3.24, 52.37], [-0.06, 5.02, 51.3], [-0.09, 1.45, 51.3], [-3.2, 3.24, 51.34], [-3.36, -0.63, 51.67], [-3.37, -0.64, 49.2], [-3.36, 3.25, 49.0], [-6.72, -2.58, 48.96], [-6.73, 1.31, 48.97], [-5.61, 3.24, 48.25], [-5.61, -0.64, 48.25], [-2.24, 5.19, 48.25], [-2.24, 1.3, 48.25], [-2.24, 1.3, 45.88], [-2.24, 5.19, 45.88], [-5.61, -0.64, 45.88], [-5.61, 3.24, 45.88], [-4.49, -2.58, 45.1], [-4.49, 1.3, 45.1], [-1.12, -0.64, 45.1], [-1.12, 3.24, 45.1], [-1.12, 3.24, 42.73], [-1.12, -0.64, 42.73], [-4.49, 1.3, 42.73], [-4.49, -2.58, 42.73], [-3.36, -0.64, 41.95], [-3.36, 3.24, 41.95], [-0.0, 1.3, 41.95], [-0.0, 5.19, 41.95], [-0.0, 5.19, 39.59], [-0.0, 1.3, 39.59], [-3.36, 3.24, 39.59], [-3.36, -0.64, 39.59], [-2.24, 1.3, 38.8], [-2.24, 5.19, 38.8], [-5.61, -0.64, 38.8], [-5.61, 3.24, 38.8], [-5.68, 3.27, 36.44], [-5.55, -0.59, 36.44], [-2.23, 5.11, 36.44], [-2.25, 1.3, 36.44], [-1.04, 3.18, 35.65], [-1.21, -0.68, 35.64], [-4.48, 1.4, 35.64], [-4.49, -2.58, 35.75], [-4.49, -2.59, 33.34], [-4.54, 1.59, 33.29], [-1.36, 6.95, 33.29], [-0.86, 3.13, 33.29], [-0.05, 0.98, 32.67], [-3.07, 3.36, 32.67], [-3.62, -0.45, 32.67]], "relaxed_positions_A": [[-4.49, 2.59, 7.42], [-4.49, -0.0, 8.12], [-2.24, 1.3, 9.12], [-4.48, -0.0, 10.92], [-2.24, 1.29, 11.86], [-4.48, 2.59, 12.76], [-2.24, 1.29, 14.59], [-4.48, 2.59, 15.5], [-4.48, 0.0, 16.42], [-4.48, 2.59, 18.25], [-4.48, 0.0, 19.16], [-2.24, 1.29, 20.08], [-4.48, 0.0, 21.91], [-2.24, 1.29, 22.83], [-4.48, 2.59, 23.74], [-2.24, 1.29, 25.57], [-4.52, 2.56, 26.49], [-4.41, -0.05, 27.4], [-4.62, 2.51, 29.25], [-4.42, -0.04, 30.14], [-2.24, 1.3, 30.72], [-0.0, 2.59, 7.42], [-0.0, -0.0, 8.12], [-4.48, -2.59, 9.12], [-6.73, 3.88, 10.92], [-4.48, -2.59, 11.86], [0.0, 2.59, 12.76], [-4.48, -2.59, 14.59], [0.0, 2.59, 15.5], [0.0, 0.0, 16.42], [0.0, 2.59, 18.25], [0.0, 0.0, 19.16], [-4.48, -2.59, 20.08], [0.0, 0.0, 21.91], [-4.48, -2.59, 22.83], [0.0, 2.59, 23.74], [-4.48, -2.59, 25.57], [-0.01, 2.63, 26.49], [-6.72, -3.79, 27.4], [-0.0, 2.75, 29.25], [-6.72, -3.81, 30.14], [-4.49, -2.59, 30.69], [-2.24, -1.29, 7.42], [-2.24, 3.88, 8.12], [-6.73, 1.3, 9.12], [-2.24, 3.88, 10.92], [-6.73, 1.29, 11.86], [-2.24, 6.47, 12.76], [0.0, 5.18, 14.59], [-2.24, -1.29, 15.5], [-2.24, 3.88, 16.42], [-2.24, -1.29, 18.25], [-2.24, 3.88, 19.16], [0.0, 5.18, 20.08], [-2.24, 3.88, 21.91], [0.0, 5.18, 22.83], [-2.24, -1.29, 23.74], [0.0, 5.18, 25.57], [-2.2, 6.46, 26.49], [-2.33, 3.85, 27.4], [-2.11, 6.4, 29.25], [-2.31, 3.85, 30.14], [-0.01, 5.18, 31.97], [-5.62, 3.26, 53.09], [-4.55, 5.11, 52.21], [-4.54, 1.38, 52.22], [-1.0, 7.1, 52.16], [-1.14, 3.23, 52.4], [-0.07, 5.02, 51.33], [-0.09, 1.45, 51.32], [-3.2, 3.24, 51.37], [-3.36, -0.64, 51.7], [-3.37, -0.64, 49.23], [-3.36, 3.25, 49.03], [-6.73, -2.58, 48.99], [-6.73, 1.31, 49.0], [-5.61, 3.24, 48.28], [-5.61, -0.64, 48.28], [-2.25, 5.18, 48.28], [-2.25, 1.3, 48.28], [-2.25, 1.3, 45.91], [-2.25, 5.18, 45.91], [-5.61, -0.64, 45.91], [-5.61, 3.24, 45.91], [-4.49, -2.59, 45.13], [-4.49, 1.3, 45.13], [-1.12, -0.64, 45.13], [-1.12, 3.24, 45.13], [-1.12, 3.24, 42.76], [-1.12, -0.64, 42.76], [-4.49, 1.3, 42.76], [-4.49, -2.58, 42.76], [-3.37, -0.64, 41.98], [-3.37, 3.24, 41.98], [-0.0, 1.3, 41.98], [-0.0, 5.18, 41.98], [-0.0, 5.18, 39.61], [-0.0, 1.3, 39.61], [-3.37, 3.24, 39.61], [-3.37, -0.64, 39.61], [-2.25, 1.3, 38.83], [-2.25, 5.18, 38.83], [-5.61, -0.64, 38.83], [-5.61, 3.24, 38.83], [-5.69, 3.27, 36.46], [-5.55, -0.59, 36.46], [-2.23, 5.1, 36.46], [-2.25, 1.3, 36.47], [-1.04, 3.18, 35.66], [-1.22, -0.68, 35.66], [-4.48, 1.4, 35.66], [-4.49, -2.59, 35.76], [-4.49, -2.59, 33.35], [-4.53, 1.6, 33.3], [-1.37, 6.94, 33.3], [-0.84, 3.12, 33.3], [-0.04, 0.96, 32.67], [-3.06, 3.37, 32.67], [-3.64, -0.44, 32.67]], "largest_force_eV_per_A": 0.017}, "notes_on_the_results": {"warnings": ["AlP's bare levels, and so the dipole, are those of its partly filled plane, and may be far from a real surface's. So may the line-up, where the crystals hardly bond."]}, "run_times": ["structure search with the learned potential PET-MAD and D3 (119 atoms): 194 s on 16 vCPUs (Intel Xeon).", "r²SCAN+rVV10 potentials and edges of a bulk crystal in our DFT code, 2 runs (2 to 3 atoms): 4 to 12 s each on 16 vCPUs (AMD EPYC).", "HSE06 band edges of a bulk crystal in our DFT code, 2 runs (2 to 3 atoms): 4 to 9 s each on 16 vCPUs (AMD EPYC).", "r²SCAN+rVV10 relaxation of a slab in our DFT code, 5 runs (56 to 119 atoms): 45 to 501 s each on 16 vCPUs (AMD EPYC, Intel Xeon).", "r²SCAN+rVV10 single point of a slab in our DFT code, 5 runs (56 to 119 atoms): 23 to 250 s each on 16 vCPUs (Intel Xeon)."]}